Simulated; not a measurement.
{"series": "Selective deposition: AlMe₃ [trimethylaluminium] on a layer of BuSH [butanethiol] on each surface", "what_changes": "the surface", "about": "These values are gathered from the members' own records, and the series may have further members that aren't given here. A pair of members is compared in the methods that have both. The methods disagree on it if two put it in opposite orders, each by more than any stated margin, and it's otherwise too close to tell if one is within that margin. Signs are counted likewise. A percentage is null where the mean size is within the margin. Agreement between methods doesn't show that they're right.", "quantities": [{"quantity": "the whole precursor's adsorption energy on the full layer, in eV", "methods_and_checks": ["Plane-wave PAW DFT on slabs in the DFT code. Learned potentials proposed the structures, r²SCAN+rVV10 converged them, and any other method is a single point on those. Energies have no zero-point terms. Each member has the fastest of its searched reactions, by transition-state theory at 250 °C and 10 Pa, so the sort can change along the series. A product can fall back until its by-product leaves, or until a further step uses it up, which is assumed to take a second. An H atom that splits off an arriving molecule on a metal is assumed not to return. The layer is one packing in a small periodic cell, on an ideal slab, and a missing molecule repeats in every cell. A real layer has a range of gaps, and boundaries and dirt, and can spread aside to make room. A co-reactant can also change it, as by hydrolysing a silane's remaining ligands. So these numbers don't say whether a real film grows. No barrier in a layer has been checked against a measurement. Forty cases on layers were searched again, from another seed and with twice the effort. In r²SCAN+rVV10, 76 bound states moved by 0.06 eV on average (5% of the binding), and three were lower by 0.2 to 0.9 eV. 126 reactions' tops moved by 0.15 eV (13% of their mean distance from the gas's level): 12 were lower by 0.2 to 1.3 eV, and 14 higher by 0.2 to 1.0. So the fastest rate at 250 °C moved over a hundredfold on 17 of 75 faces. Both searches share their potentials and their rules for sites, and can miss the same path. These are calculated steps on ideal slabs, and no forecast of whether or where a film grows, even where the methods agree. A rule that we built on such steps called 22 of 50 published cases of selective deposition rightly (44%), where always saying “no selectivity” gets 25."], "members": [{"member": "bare Cu(111)", "r²SCAN+rVV10": -0.31, "rev-vdW-DF2": -0.31, "optB88-vdW": -0.46}, {"member": "bare Ru(0001)", "r²SCAN+rVV10": -0.45, "rev-vdW-DF2": -0.35, "optB88-vdW": -0.51}, {"member": "bare W(110)", "r²SCAN+rVV10": -0.32, "rev-vdW-DF2": -0.28, "optB88-vdW": -0.42}], "agreement": {"margin": 0.1, "all methods": {"on_each_member's_sign": {"agree": 3, "disagree": 0}, "on_each_pair's_order": {"agree": 0, "disagree": 0, "too_close_to_tell": 3}}, "rev-vdW-DF2 against r²SCAN+rVV10": {"on_each_member's_sign": {"agree": 3, "disagree": 0}, "on_each_pair's_order": {"agree": 0, "disagree": 0, "too_close_to_tell": 3}, "mean_difference": 0.0467, "mean_absolute_difference_as_percent_of_the_mean_size": 13.0, "mean_absolute_difference_in_changes_between_members_as_percent_of_their_mean_size": null}, "optB88-vdW against r²SCAN+rVV10": {"on_each_member's_sign": {"agree": 3, "disagree": 0}, "on_each_pair's_order": {"agree": 0, "disagree": 0, "too_close_to_tell": 3}, "mean_difference": -0.103, "mean_absolute_difference_as_percent_of_the_mean_size": 28.7, "mean_absolute_difference_in_changes_between_members_as_percent_of_their_mean_size": null}}}, {"quantity": "the energy of the fastest reaction's top on the full layer, from the reactants, in eV", "methods_and_checks": ["Plane-wave PAW DFT on slabs in the DFT code. Learned potentials proposed the structures, r²SCAN+rVV10 converged them, and any other method is a single point on those. Energies have no zero-point terms. Each member has the fastest of its searched reactions, by transition-state theory at 250 °C and 10 Pa, so the sort can change along the series. A product can fall back until its by-product leaves, or until a further step uses it up, which is assumed to take a second. An H atom that splits off an arriving molecule on a metal is assumed not to return. The layer is one packing in a small periodic cell, on an ideal slab, and a missing molecule repeats in every cell. A real layer has a range of gaps, and boundaries and dirt, and can spread aside to make room. A co-reactant can also change it, as by hydrolysing a silane's remaining ligands. So these numbers don't say whether a real film grows. No barrier in a layer has been checked against a measurement. Forty cases on layers were searched again, from another seed and with twice the effort. In r²SCAN+rVV10, 76 bound states moved by 0.06 eV on average (5% of the binding), and three were lower by 0.2 to 0.9 eV. 126 reactions' tops moved by 0.15 eV (13% of their mean distance from the gas's level): 12 were lower by 0.2 to 1.3 eV, and 14 higher by 0.2 to 1.0. So the fastest rate at 250 °C moved over a hundredfold on 17 of 75 faces. Both searches share their potentials and their rules for sites, and can miss the same path. These are calculated steps on ideal slabs, and no forecast of whether or where a film grows, even where the methods agree. A rule that we built on such steps called 22 of 50 published cases of selective deposition rightly (44%), where always saying “no selectivity” gets 25."], "members": [{"member": "bare Cu(111)", "note": "[C₄H₉S]* + AlMe₃ → Me* + [C₄H₉S]AlMe₂, where the inhibitor's group is in square brackets. Its top is a constrained structure, and no saddle.", "r²SCAN+rVV10": 2.43, "rev-vdW-DF2": 2.6, "optB88-vdW": 2.44}, {"member": "bare Ru(0001)", "note": "[C₄H₉S]* + AlMe₃ → Me* + [C₄H₉S]AlMe₂, where the inhibitor's group is in square brackets. Its top is a constrained structure, and no saddle.", "r²SCAN+rVV10": 1.1, "rev-vdW-DF2": 1.39, "optB88-vdW": 1.45}, {"member": "bare W(110)", "note": "[C₄H₉S]* + AlMe₃ → Me* + [C₄H₉S]AlMe₂, where the inhibitor's group is in square brackets. Its top is a constrained structure, and no saddle.", "r²SCAN+rVV10": 2.41, "rev-vdW-DF2": 2.68, "optB88-vdW": 2.57}], "agreement": {"margin": 0.1, "all methods": {"on_each_member's_sign": {"agree": 3, "disagree": 0}, "on_each_pair's_order": {"agree": 2, "disagree": 0, "too_close_to_tell": 1}}, "rev-vdW-DF2 against r²SCAN+rVV10": {"on_each_member's_sign": {"agree": 3, "disagree": 0}, "on_each_pair's_order": {"agree": 2, "disagree": 0, "too_close_to_tell": 1}, "mean_difference": 0.243, "mean_absolute_difference_as_percent_of_the_mean_size": 12.3, "mean_absolute_difference_in_changes_between_members_as_percent_of_their_mean_size": 9.0}, "optB88-vdW against r²SCAN+rVV10": {"on_each_member's_sign": {"agree": 3, "disagree": 0}, "on_each_pair's_order": {"agree": 2, "disagree": 0, "too_close_to_tell": 1}, "mean_difference": 0.173, "mean_absolute_difference_as_percent_of_the_mean_size": 8.8, "mean_absolute_difference_in_changes_between_members_as_percent_of_their_mean_size": 25.6}}}, {"quantity": "the whole precursor's adsorption energy on the layer with one molecule missing, in eV", "methods_and_checks": ["Plane-wave PAW DFT on slabs in the DFT code. Learned potentials proposed the structures, r²SCAN+rVV10 converged them, and any other method is a single point on those. Energies have no zero-point terms. Each member has the fastest of its searched reactions, by transition-state theory at 250 °C and 10 Pa, so the sort can change along the series. A product can fall back until its by-product leaves, or until a further step uses it up, which is assumed to take a second. An H atom that splits off an arriving molecule on a metal is assumed not to return. The layer is one packing in a small periodic cell, on an ideal slab, and a missing molecule repeats in every cell. A real layer has a range of gaps, and boundaries and dirt, and can spread aside to make room. A co-reactant can also change it, as by hydrolysing a silane's remaining ligands. So these numbers don't say whether a real film grows. No barrier in a layer has been checked against a measurement. Forty cases on layers were searched again, from another seed and with twice the effort. In r²SCAN+rVV10, 76 bound states moved by 0.06 eV on average (5% of the binding), and three were lower by 0.2 to 0.9 eV. 126 reactions' tops moved by 0.15 eV (13% of their mean distance from the gas's level): 12 were lower by 0.2 to 1.3 eV, and 14 higher by 0.2 to 1.0. So the fastest rate at 250 °C moved over a hundredfold on 17 of 75 faces. Both searches share their potentials and their rules for sites, and can miss the same path. These are calculated steps on ideal slabs, and no forecast of whether or where a film grows, even where the methods agree. A rule that we built on such steps called 22 of 50 published cases of selective deposition rightly (44%), where always saying “no selectivity” gets 25."], "members": [{"member": "bare Cu(111)", "r²SCAN+rVV10": -0.55, "rev-vdW-DF2": -0.31, "optB88-vdW": -0.58}, {"member": "bare Ru(0001)", "r²SCAN+rVV10": -0.42, "rev-vdW-DF2": -0.37, "optB88-vdW": -0.56}, {"member": "bare W(110)", "r²SCAN+rVV10": -0.43, "rev-vdW-DF2": -0.38, "optB88-vdW": -0.55}], "agreement": {"margin": 0.1, "all methods": {"on_each_member's_sign": {"agree": 3, "disagree": 0}, "on_each_pair's_order": {"agree": 0, "disagree": 0, "too_close_to_tell": 3}}, "rev-vdW-DF2 against r²SCAN+rVV10": {"on_each_member's_sign": {"agree": 3, "disagree": 0}, "on_each_pair's_order": {"agree": 0, "disagree": 0, "too_close_to_tell": 3}, "mean_difference": 0.113, "mean_absolute_difference_as_percent_of_the_mean_size": 24.3, "mean_absolute_difference_in_changes_between_members_as_percent_of_their_mean_size": null}, "optB88-vdW against r²SCAN+rVV10": {"on_each_member's_sign": {"agree": 3, "disagree": 0}, "on_each_pair's_order": {"agree": 0, "disagree": 0, "too_close_to_tell": 3}, "mean_difference": -0.0967, "mean_absolute_difference_as_percent_of_the_mean_size": 20.7, "mean_absolute_difference_in_changes_between_members_as_percent_of_their_mean_size": null}}}, {"quantity": "the energy of the fastest reaction's top on the layer with one molecule missing, from the reactants, in eV", "methods_and_checks": ["Plane-wave PAW DFT on slabs in the DFT code. Learned potentials proposed the structures, r²SCAN+rVV10 converged them, and any other method is a single point on those. Energies have no zero-point terms. Each member has the fastest of its searched reactions, by transition-state theory at 250 °C and 10 Pa, so the sort can change along the series. A product can fall back until its by-product leaves, or until a further step uses it up, which is assumed to take a second. An H atom that splits off an arriving molecule on a metal is assumed not to return. The layer is one packing in a small periodic cell, on an ideal slab, and a missing molecule repeats in every cell. A real layer has a range of gaps, and boundaries and dirt, and can spread aside to make room. A co-reactant can also change it, as by hydrolysing a silane's remaining ligands. So these numbers don't say whether a real film grows. No barrier in a layer has been checked against a measurement. Forty cases on layers were searched again, from another seed and with twice the effort. In r²SCAN+rVV10, 76 bound states moved by 0.06 eV on average (5% of the binding), and three were lower by 0.2 to 0.9 eV. 126 reactions' tops moved by 0.15 eV (13% of their mean distance from the gas's level): 12 were lower by 0.2 to 1.3 eV, and 14 higher by 0.2 to 1.0. So the fastest rate at 250 °C moved over a hundredfold on 17 of 75 faces. Both searches share their potentials and their rules for sites, and can miss the same path. These are calculated steps on ideal slabs, and no forecast of whether or where a film grows, even where the methods agree. A rule that we built on such steps called 22 of 50 published cases of selective deposition rightly (44%), where always saying “no selectivity” gets 25."], "members": [{"member": "bare Cu(111)", "note": "AlMe₃ → C₃H₈Al* + H*, by C–H scission.", "r²SCAN+rVV10": 0.59, "rev-vdW-DF2": 0.87, "optB88-vdW": 0.77}, {"member": "bare Ru(0001)", "note": "AlMe₃ → C₃H₈Al* + H*, by C–H scission. Its top is a constrained structure, and no saddle. Somewhere on its path other bonds changed too, or an inhibitor was pushed up.", "r²SCAN+rVV10": -0.28, "rev-vdW-DF2": 0.01, "optB88-vdW": -0.17}, {"member": "bare W(110)", "note": "AlMe₃ → C₃H₈Al* + H*, by C–H scission. Its top is a constrained structure, and no saddle. Somewhere on its path inhibitors have moved across the face, with no barrier calculated for that. Somewhere on its path other bonds changed too, or an inhibitor was pushed up.", "r²SCAN+rVV10": 0.13, "rev-vdW-DF2": 0.36, "optB88-vdW": 0.11}], "agreement": {"margin": 0.1, "all methods": {"on_each_member's_sign": {"agree": 2, "disagree": 0, "too_close_to_tell": 1}, "on_each_pair's_order": {"agree": 3, "disagree": 0}}, "rev-vdW-DF2 against r²SCAN+rVV10": {"on_each_member's_sign": {"agree": 2, "disagree": 0, "too_close_to_tell": 1}, "on_each_pair's_order": {"agree": 3, "disagree": 0}, "mean_difference": 0.267, "mean_absolute_difference_as_percent_of_the_mean_size": 80.0, "mean_absolute_difference_in_changes_between_members_as_percent_of_their_mean_size": 6.9}, "optB88-vdW against r²SCAN+rVV10": {"on_each_member's_sign": {"agree": 3, "disagree": 0}, "on_each_pair's_order": {"agree": 3, "disagree": 0}, "mean_difference": 0.09, "mean_absolute_difference_as_percent_of_the_mean_size": 31.0, "mean_absolute_difference_in_changes_between_members_as_percent_of_their_mean_size": 23.0}}}]}